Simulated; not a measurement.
{"material": "I4₁md TaP(101) on Cm B₄C(010)", "family": "metals on semiconductors and insulators", "design": {"substrate": "B4C", "film": "TaP", "fit": 1}, "method": "One abrupt interface between two stoichiometric slabs in vacuum, at 0 K, with the film strained to the substrate. Indices are on the axes of each space group's standard setting. Each crystal was relaxed beforehand in r²SCAN+rVV10 in VASP. The learned potential PET-MAD ranked its faces and endings, and with D3 chose the arrangement, and but for magnetic metals and some other magnets set the film's thinning and inner displacements and each slab's far face, which DFT holds as they are. r²SCAN+rVV10 in our DFT code (PAW, 480 eV, dipole correction) relaxed up to 6 Å on each side of the interface, and the same atoms of each slab alone, for up to three pairs of endings. The values are those of the pair with the highest work of separation less the cost of its two cuts, which is the potential's less what the bare slabs gain in DFT. Band edges are those of the unstrained bulk crystals in HSE06, plus any spin–orbit shift from r²SCAN in VASP, lined up by the atoms' potentials in each slab's middle, and followed to the interface along any field there.", "check_against_measurements": {"summary": "The barriers were compared with published measurements on 249 pairs, whatever face was measured and with a pair's two barriers related by its measured gap, and were 0.45 eV off for electrons and 0.53 for holes (root mean square), with the largest misses on wide gaps. Their differences between two substrates under one metal beat predicting none, though for electrons only narrowly without the gaps of over 5 eV, but those between two metals on one substrate didn't: they were 0.44 eV off against 0.38, though 70% of those measured at 0.2 eV or more had the right sign. The works were compared with those of 62 pairs, mostly from liquid drops on ceramics or glass and then raised by 28% (the median by which the solid metals' calculated surface energies exceed their liquids' measured surface tensions), and were 0.76 J/m² too high on average, most of all on nitrides, SiC and diamond, and their differences were worse than predicting none (1.04 against 0.54 J/m²). The dipole is unchecked. Where two metals' barriers were calculated to differ by 0.65 eV or more, the measured difference was typically a third of that, so a ranking of metals is the calculation's, and may not hold in real contacts. The 25 electron barriers that were calculated at 0.6 eV or less, with 1.5 eV or more for holes, were 0.5 eV too low on average. About a fifth of the library was added after this comparison: most of its magnets, ordered alloys and semimetals, every crystal of over 24 atoms, and those with Pr, Nd or a noble gas. Eleven electron barriers with those metals, seven of them Cr's, were then 0.77 eV off, or 0.43 without Cr on BN, which was 2.2 eV too low. Three more were stopped unfinished.", "properties": {"electron barrier": {"bar": "missed, with an error in a change of substrate of 0.63 eV, against a bar of 0.40 and 1.31 for predicting no change", "least_change_taken_as_resolved": "0.65 eV"}, "hole barrier": {"bar": "missed, with an error in a change of substrate of 0.80 eV, against a bar of 0.40 and 1.71 for predicting no change", "least_change_taken_as_resolved": "0.8 eV"}}, "failed": {"a barrier's change between two metals on one substrate": "an error of 0.44 eV, against a bar of 0.40 and 0.38 for predicting no change", "work of separation": "an error in a change of 1.04 J/m², against a bar of 0.45 and 0.54 for predicting no change"}}, "known_limit": "Against measurements of liquid metals on crystals with a gap, this method's works of separation did worse than predicting no change. They are those of ideal, clean faces, and can be many times the measured ones, above all on diamond, SiC and nitrides.", "warnings": ["B₄C is a small ordered cell, which stands for a crystal whose mixed atoms are usually disordered. Its gap and band edges may differ from a random one's by a few tenths of an eV.", "Real boron carbide's gap is much narrower than any ordered cell's.", "Nothing tests how far the two crystals would react in time, or whether this interface could be grown. Other faces, endings or oxygen contents can give very different values."], "caution": "Some of these results are doubtful; see the notes after them.", "substrate": {"formula": "B4C", "space_group": "Cm", "lattice_lengths_A": [8.747, 5.592, 5.041], "face": "(010)", "cells_in_the_ending": 1, "outer_planes_before_relaxing": "B₂, B₂ at 0.5 Å, B₄C₃ at 1.4 Å, B₂ at 2.3 Å", "on_the_relaxed_bare_face": "each element's outermost atom lies at a depth of 0.0 Å for B and 1.3 Å for C", "hse06_gap_eV": 3.78, "r2scan_rvv10_gap_without_spin_orbit_coupling_eV": 3.19, "spin_orbit_coupling_included": false, "bare_ionisation_energy_eV": 6.05, "bare_electron_affinity_eV": 2.27}, "film": {"formula": "TaP", "space_group": "I4_1md", "lattice_lengths_A": [3.318, 3.318, 11.35], "face": "(101)", "cells_in_the_ending": 1, "outer_planes_before_relaxing": "P, Ta at 0.5 Å, Ta at 1.3 Å, P at 2.4 Å", "on_the_relaxed_bare_face": "each element's outermost atom lies at a depth of 0.0 Å for P and 0.6 Å for Ta", "note": "The lattice lengths are the unstrained crystal's, and the bare levels the strained film's.", "bare_work_function_eV": 4.65}, "fit": "4 cells of TaP(101) on 2 of B₄C(010), with [13-1] along [101], in 77.3 Å² and 244 atoms; the film is strained by +0.7% and −2.2% in the plane and +0.7% along its normal", "values": {"electron_barrier_eV": 1.96, "hole_barrier_eV": 1.82, "work_of_separation_J_per_m2": 3.3, "shortest_distance_across_A": 1.82, "interface_dipole_eV": 0.42}, "standard_errors": {}, "definitions": {"electron_barrier_eV": "The substrate's conduction edge less the Fermi level.", "hole_barrier_eV": "The Fermi level less the substrate's valence edge.", "work_of_separation_J_per_m2": "The energy to part the interface into two relaxed slabs, with the film still strained.", "shortest_distance_across_A": "The shortest distance between an atom of the substrate and one of the film.", "interface_dipole_eV": "How far joining raises the film's levels against the substrate's, from where a common vacuum level puts them."}, "search": ["the learned potential PET-MAD, with D3's dispersion, relaxed 64 placings of 4 pairs of endings, and has a work of separation of 3.46 J/m² for this one", "B₄C ends, before relaxing and in one cell of its face, in B₂, B₂ at 0.5 Å, B₄C₃ at 1.4 Å, B₂ at 2.3 Å", "TaP ends, before relaxing and in one cell of its face, in P, Ta at 0.5 Å, Ta at 1.3 Å, P at 2.4 Å"], "other_endings": ["in the same DFT with TaP ending in P, P at 0.8 Å, Ta at 1.3 Å, Ta at 2.1 Å, which ranks 0.34 J/m² behind: electron barrier 2.23 eV, hole barrier 1.55 eV, dipole +1.14 eV and work of separation 3.13 J/m², with a bare work function of 5.64 eV for TaP and P–B nearest across (its joined cell's furthest atom, of B, moved 1.03 Å; less sure, for states deep in a bare slab's gap)", "in the same DFT with B₄C ending in B, B₂ at 0.5 Å, B at 1.0 Å, B₄C₃ at 1.9 Å (the cut goes through a plane of B₂, and leaves it partly filled, with B), which ranks 0.88 J/m² behind: electron barrier 2.54 eV, hole barrier 1.24 eV, dipole −0.23 eV and work of separation 2.07 J/m², with a bare ionisation energy of 6.12 eV for B₄C and P–B nearest across (its joined cell's furthest atom, of B, moved 1.24 Å; less sure, for states deep in a bare slab's gap and a rearranged joined cell)"], "bonding": "shortest distance across 1.82 Å (P–B, the film's atom first); contacts within 1.17 times their covalent radii and 0.7 Å of both atoms' shortest: P–B 5.2 per nm² at 1.82–2.01 Å, Ta–B 16.8 per nm² at 2.25–2.89 Å, Ta–C 2.6 per nm² at 2.45–2.62 Å", "structure": {"cell_A": [[0.831, 7.666, 0.0], [-10.083, 0.0, 0.0], [0.0, 0.0, 43.2]], "symbols": "B B B B B B B B C C C B B B B B B B B B B B B C C C B B B B B B B B B B B B C C C B B B B B B B B B B B B C C C B B B B B B B B B B B B C C C B B B B B B B B B B B B C C C B B B B B B B B B B B B C C C B B B B B B B B B B B B C C C B B B B B B B B B B B B C C C B B B B B B B B B B B B C C C B B B B B B B B B B B B C C C B B B B B B B B B B B B C C C B B B B P Ta Ta P P Ta Ta P P Ta Ta P P Ta Ta P P Ta Ta P P Ta Ta P P Ta Ta P P Ta Ta P P Ta Ta P P Ta Ta P P Ta Ta P P Ta Ta P P Ta Ta P P Ta Ta P P Ta Ta P P Ta Ta P", "substrate_atoms": 180, "positions_from_the_learned_potential_A": [[-2.04, 4.87, 6.82], [-0.63, 5.7, 6.81], [-0.63, 4.17, 7.34], [-2.03, 6.41, 7.35], [-2.15, 3.76, 8.12], [0.46, 5.27, 8.13], [-0.48, 6.82, 8.1], [-1.74, 1.48, 7.87], [-2.98, 5.3, 8.15], [-0.73, 0.56, 8.23], [-2.77, 2.39, 8.22], [-2.07, 6.59, 9.06], [-0.58, 4.01, 9.06], [0.04, 1.02, 9.48], [-3.51, 1.91, 9.49], [-0.56, 5.76, 9.55], [-2.08, 4.85, 9.57], [-3.52, 0.2, 10.03], [0.04, 2.72, 10.04], [-0.0, 0.01, 10.93], [-2.5, 1.41, 10.93], [-3.47, 2.93, 10.92], [-3.87, 5.32, 10.97], [-0.86, 1.5, 10.93], [-2.79, 4.38, 10.93], [0.1, 6.26, 10.92], [0.03, 2.73, 11.83], [-3.51, 0.19, 11.83], [-2.07, 4.85, 12.28], [-0.57, 5.76, 12.3], [-3.51, 1.92, 12.35], [0.04, 1.02, 12.36], [-0.58, 4.02, 12.81], [-2.08, 6.57, 12.82], [-2.11, 3.83, 13.72], [0.43, 5.25, 13.72], [-0.54, 6.77, 13.72], [-1.78, 1.49, 13.72], [-2.96, 5.34, 13.72], [-0.69, 0.56, 13.72], [-2.85, 2.44, 13.72], [-2.08, 6.57, 14.62], [-0.58, 4.02, 14.63], [0.04, 1.02, 15.08], [-3.51, 1.92, 15.09], [-0.57, 5.76, 15.14], [-2.07, 4.85, 15.16], [-3.51, 0.19, 15.61], [0.03, 2.73, 15.62], [0.83, 7.66, 16.52], [-2.51, 1.42, 16.52], [-3.47, 2.94, 16.52], [-3.89, 5.32, 16.52], [-0.86, 1.51, 16.52], [-2.8, 4.39, 16.52], [0.09, 6.27, 16.52], [0.03, 2.73, 17.42], [-3.51, 0.19, 17.43], [-2.07, 4.85, 17.88], [-0.57, 5.76, 17.89], [-3.51, 1.92, 17.94], [0.04, 1.02, 17.95], [-0.58, 4.02, 18.4], [-2.08, 6.57, 18.41], [-2.11, 3.85, 19.3], [0.44, 5.25, 19.32], [-0.53, 6.77, 19.28], [-1.78, 1.49, 19.24], [-2.97, 5.33, 19.3], [-0.7, 0.56, 19.28], [-2.84, 2.46, 19.27], [-2.06, 6.58, 20.16], [-0.61, 4.02, 20.23], [0.03, 1.02, 20.61], [-3.55, 1.98, 20.59], [-0.58, 5.75, 20.71], [-2.11, 4.9, 20.73], [-3.5, 0.22, 21.06], [0.01, 2.73, 21.2], [0.8, 7.6, 22.0], [-2.51, 1.47, 21.9], [-3.54, 3.07, 21.97], [-3.56, 5.33, 23.05], [-0.89, 1.44, 21.94], [-2.93, 4.52, 21.98], [0.24, 6.21, 21.9], [-0.05, 2.51, 22.93], [-3.44, 0.3, 22.81], [-3.48, 1.97, 23.27], [-0.06, 0.85, 23.45], [-7.08, 4.87, 6.82], [-5.67, 5.7, 6.81], [-5.67, 4.17, 7.34], [-7.07, 6.41, 7.35], [-7.19, 3.76, 8.12], [-4.58, 5.27, 8.13], [-5.52, 6.82, 8.1], [-6.78, 1.48, 7.87], [-8.02, 5.3, 8.15], [-5.77, 0.56, 8.23], [-7.81, 2.39, 8.22], [-7.11, 6.59, 9.06], [-5.62, 4.01, 9.06], [-5.0, 1.02, 9.48], [-8.55, 1.91, 9.49], [-5.61, 5.76, 9.55], [-7.12, 4.85, 9.57], [-8.56, 0.2, 10.03], [-5.0, 2.72, 10.04], [-5.05, 0.01, 10.93], [-7.54, 1.41, 10.93], [-8.51, 2.93, 10.92], [-8.91, 5.32, 10.97], [-5.9, 1.5, 10.93], [-7.83, 4.38, 10.93], [-4.94, 6.26, 10.92], [-5.01, 2.73, 11.83], [-8.55, 0.19, 11.83], [-7.11, 4.85, 12.28], [-5.61, 5.76, 12.3], [-8.55, 1.92, 12.35], [-5.0, 1.02, 12.36], [-5.62, 4.02, 12.81], [-7.12, 6.57, 12.82], [-7.15, 3.83, 13.72], [-4.61, 5.25, 13.72], [-5.58, 6.77, 13.72], [-6.82, 1.49, 13.72], [-8.0, 5.34, 13.72], [-5.73, 0.56, 13.72], [-7.89, 2.44, 13.72], [-7.12, 6.57, 14.62], [-5.62, 4.02, 14.63], [-5.0, 1.02, 15.08], [-8.55, 1.92, 15.09], [-5.61, 5.76, 15.14], [-7.11, 4.85, 15.16], [-8.55, 0.19, 15.61], [-5.01, 2.73, 15.62], [-4.21, 7.66, 16.52], [-7.55, 1.42, 16.52], [-8.51, 2.94, 16.52], [-8.93, 5.32, 16.52], [-5.9, 1.51, 16.52], [-7.84, 4.39, 16.52], [-4.95, 6.27, 16.52], [-5.01, 2.73, 17.42], [-8.55, 0.19, 17.43], [-7.11, 4.85, 17.88], [-5.61, 5.76, 17.89], [-8.55, 1.92, 17.94], [-5.0, 1.02, 17.95], [-5.62, 4.02, 18.4], [-7.12, 6.57, 18.41], [-7.17, 3.86, 19.34], [-4.61, 5.25, 19.35], [-5.57, 6.74, 19.35], [-6.83, 1.48, 19.24], [-8.0, 5.33, 19.35], [-5.75, 0.54, 19.27], [-7.88, 2.44, 19.32], [-7.08, 6.52, 20.25], [-5.66, 4.04, 20.23], [-5.04, 1.02, 20.61], [-8.55, 1.91, 20.67], [-5.55, 5.69, 20.89], [-7.12, 4.83, 20.88], [-8.55, 0.16, 21.14], [-5.07, 2.77, 21.15], [-4.12, 7.57, 22.0], [-7.55, 1.37, 22.06], [-8.5, 2.89, 22.15], [-9.12, 5.17, 22.67], [-5.93, 1.48, 22.0], [-7.9, 4.35, 22.22], [-4.73, 6.13, 22.25], [-5.06, 2.76, 22.94], [-8.58, 0.17, 22.89], [-8.58, 1.81, 23.57], [-4.97, 1.08, 23.26], [-7.68, 6.93, 36.39], [-9.28, 3.32, 35.15], [-7.41, 0.61, 34.53], [-9.82, 1.16, 34.02], [-7.23, 6.27, 33.12], [-8.69, 2.45, 32.1], [-6.09, 7.56, 31.3], [-9.3, 0.4, 30.76], [-6.7, 5.5, 29.97], [-8.16, 1.7, 28.91], [-5.58, 6.75, 28.11], [-7.95, 7.31, 27.58], [-8.82, 2.92, 26.83], [-7.74, 0.98, 25.8], [-0.31, 2.27, 25.14], [-7.36, 6.58, 24.3], [-0.33, 5.01, 36.39], [-1.92, 1.4, 35.15], [-9.31, 6.36, 34.53], [-1.64, 6.91, 34.02], [0.13, 4.35, 33.12], [-1.33, 0.53, 32.1], [-8.82, 5.64, 31.3], [-1.12, 6.15, 30.76], [-9.43, 3.58, 29.97], [0.02, 7.43, 28.93], [-8.29, 4.91, 28.12], [-0.59, 5.41, 27.53], [-1.51, 0.9, 26.86], [0.56, 6.77, 25.72], [-3.08, 0.22, 25.04], [-0.05, 4.68, 24.36], [-3.06, 3.1, 36.39], [-3.82, 7.15, 35.15], [-1.96, 4.44, 34.53], [-4.36, 5.0, 34.02], [-2.6, 2.43, 33.12], [-3.23, 6.28, 32.1], [-1.47, 3.72, 31.3], [-3.84, 4.24, 30.76], [-2.07, 1.66, 29.97], [-2.71, 5.52, 28.89], [-0.93, 2.98, 28.13], [-3.34, 3.48, 27.54], [-3.51, 6.58, 26.78], [-2.2, 4.84, 25.65], [-5.01, 5.77, 24.76], [-2.67, 2.63, 24.78], [-5.79, 1.18, 36.39], [-6.55, 5.23, 35.15], [-4.69, 2.53, 34.53], [-7.09, 3.08, 34.02], [-5.33, 0.52, 33.12], [-5.96, 4.37, 32.1], [-4.2, 1.81, 31.3], [-6.57, 2.32, 30.76], [-3.97, 7.41, 29.97], [-5.45, 3.62, 28.88], [-3.68, 1.03, 28.12], [-6.06, 1.55, 27.59], [-6.24, 4.69, 26.67], [-4.97, 2.8, 25.66], [-7.71, 4.03, 24.5], [-5.57, 0.5, 24.89]], "relaxed_positions_A": [[-2.04, 4.87, 6.82], [-0.63, 5.7, 6.81], [-0.63, 4.17, 7.34], [-2.03, 6.41, 7.35], [-2.15, 3.76, 8.12], [0.46, 5.27, 8.13], [-0.48, 6.82, 8.1], [-1.74, 1.48, 7.87], [-2.98, 5.3, 8.15], [-0.73, 0.56, 8.23], [-2.77, 2.39, 8.22], [-2.07, 6.59, 9.06], [-0.58, 4.01, 9.06], [0.04, 1.02, 9.48], [-3.51, 1.91, 9.49], [-0.56, 5.76, 9.55], [-2.08, 4.85, 9.57], [-3.52, 0.2, 10.03], [0.04, 2.72, 10.04], [-0.0, 0.01, 10.93], [-2.5, 1.41, 10.93], [-3.47, 2.93, 10.92], [-3.87, 5.32, 10.97], [-0.86, 1.5, 10.93], [-2.79, 4.38, 10.93], [0.1, 6.26, 10.92], [0.03, 2.73, 11.83], [-3.51, 0.19, 11.83], [-2.07, 4.85, 12.28], [-0.57, 5.76, 12.3], [-3.51, 1.92, 12.35], [0.04, 1.02, 12.36], [-0.58, 4.02, 12.81], [-2.08, 6.57, 12.82], [-2.11, 3.83, 13.72], [0.43, 5.25, 13.72], [-0.54, 6.77, 13.72], [-1.78, 1.49, 13.72], [-2.96, 5.34, 13.72], [-0.69, 0.56, 13.72], [-2.85, 2.44, 13.72], [-2.08, 6.57, 14.62], [-0.58, 4.02, 14.63], [0.04, 1.02, 15.08], [-3.51, 1.92, 15.09], [-0.57, 5.76, 15.14], [-2.07, 4.85, 15.16], [-3.51, 0.19, 15.61], [0.03, 2.73, 15.62], [0.83, 7.66, 16.52], [-2.51, 1.42, 16.52], [-3.47, 2.94, 16.52], [-3.89, 5.32, 16.52], [-0.86, 1.51, 16.52], [-2.8, 4.39, 16.52], [0.09, 6.27, 16.52], [0.03, 2.73, 17.42], [-3.51, 0.19, 17.43], [-2.07, 4.85, 17.88], [-0.57, 5.76, 17.89], [-3.51, 1.92, 17.94], [0.04, 1.02, 17.95], [-0.58, 4.02, 18.4], [-2.08, 6.57, 18.41], [-2.1, 3.85, 19.31], [0.44, 5.25, 19.33], [-0.54, 6.78, 19.28], [-1.79, 1.5, 19.27], [-2.96, 5.35, 19.31], [-0.7, 0.56, 19.29], [-2.84, 2.47, 19.27], [-2.05, 6.6, 20.17], [-0.61, 4.03, 20.23], [0.03, 1.02, 20.62], [-3.53, 1.98, 20.59], [-0.57, 5.76, 20.72], [-2.11, 4.91, 20.76], [-3.48, 0.23, 21.08], [0.03, 2.74, 21.2], [0.82, 7.61, 22.05], [-2.49, 1.49, 21.92], [-3.54, 3.1, 21.98], [-3.45, 5.41, 23.16], [-0.87, 1.45, 21.96], [-2.96, 4.58, 22.02], [0.25, 6.22, 21.92], [-0.04, 2.52, 22.94], [-3.4, 0.28, 22.83], [-3.47, 1.98, 23.28], [-0.04, 0.86, 23.51], [-7.08, 4.87, 6.82], [-5.67, 5.7, 6.81], [-5.67, 4.17, 7.34], [-7.07, 6.41, 7.35], [-7.19, 3.76, 8.12], [-4.58, 5.27, 8.13], [-5.52, 6.82, 8.1], [-6.78, 1.48, 7.87], [-8.02, 5.3, 8.15], [-5.77, 0.56, 8.23], [-7.81, 2.39, 8.22], [-7.11, 6.59, 9.06], [-5.62, 4.01, 9.06], [-5.0, 1.02, 9.48], [-8.55, 1.91, 9.49], [-5.61, 5.76, 9.55], [-7.12, 4.85, 9.57], [-8.56, 0.2, 10.03], [-5.0, 2.72, 10.04], [-5.05, 0.01, 10.93], [-7.54, 1.41, 10.93], [-8.51, 2.93, 10.92], [-8.91, 5.32, 10.97], [-5.9, 1.5, 10.93], [-7.83, 4.38, 10.93], [-4.94, 6.26, 10.92], [-5.01, 2.73, 11.83], [-8.55, 0.19, 11.83], [-7.11, 4.85, 12.28], [-5.61, 5.76, 12.3], [-8.55, 1.92, 12.35], [-5.0, 1.02, 12.36], [-5.62, 4.02, 12.81], [-7.12, 6.57, 12.82], [-7.15, 3.83, 13.72], [-4.61, 5.25, 13.72], [-5.58, 6.77, 13.72], [-6.82, 1.49, 13.72], [-8.0, 5.34, 13.72], [-5.73, 0.56, 13.72], [-7.89, 2.44, 13.72], [-7.12, 6.57, 14.62], [-5.62, 4.02, 14.63], [-5.0, 1.02, 15.08], [-8.55, 1.92, 15.09], [-5.61, 5.76, 15.14], [-7.11, 4.85, 15.16], [-8.55, 0.19, 15.61], [-5.01, 2.73, 15.62], [-4.21, 7.66, 16.52], [-7.55, 1.42, 16.52], [-8.51, 2.94, 16.52], [-8.93, 5.32, 16.52], [-5.9, 1.51, 16.52], [-7.84, 4.39, 16.52], [-4.95, 6.27, 16.52], [-5.01, 2.73, 17.42], [-8.55, 0.19, 17.43], [-7.11, 4.85, 17.88], [-5.61, 5.76, 17.89], [-8.55, 1.92, 17.94], [-5.0, 1.02, 17.95], [-5.62, 4.02, 18.4], [-7.12, 6.57, 18.41], [-7.17, 3.86, 19.35], [-4.61, 5.25, 19.34], [-5.57, 6.75, 19.36], [-6.83, 1.48, 19.28], [-8.0, 5.34, 19.35], [-5.75, 0.54, 19.28], [-7.89, 2.44, 19.32], [-7.08, 6.53, 20.27], [-5.65, 4.03, 20.23], [-5.02, 1.01, 20.61], [-8.54, 1.92, 20.69], [-5.54, 5.68, 20.89], [-7.13, 4.83, 20.91], [-8.54, 0.16, 21.18], [-5.06, 2.75, 21.16], [-4.09, 7.55, 22.02], [-7.54, 1.39, 22.09], [-8.52, 2.9, 22.17], [-9.14, 5.15, 22.66], [-5.9, 1.48, 22.01], [-7.92, 4.35, 22.24], [-4.69, 6.09, 22.26], [-5.05, 2.74, 22.95], [-8.56, 0.17, 22.95], [-8.54, 1.83, 23.58], [-4.95, 1.05, 23.28], [-7.67, 6.99, 36.48], [-9.26, 3.38, 35.24], [-7.4, 0.67, 34.61], [-9.8, 1.23, 34.11], [-7.21, 6.33, 33.2], [-8.67, 2.51, 32.18], [-6.08, 7.62, 31.38], [-9.28, 0.47, 30.84], [-6.68, 5.56, 30.06], [-8.16, 1.77, 28.99], [-5.56, 6.83, 28.18], [-7.94, 7.38, 27.65], [-8.79, 2.99, 26.88], [-7.72, 1.03, 25.85], [-0.3, 2.34, 25.18], [-7.32, 6.6, 24.37], [-0.31, 5.08, 36.48], [-1.91, 1.47, 35.24], [-9.29, 6.42, 34.61], [-1.62, 6.98, 34.11], [0.15, 4.42, 33.2], [-1.31, 0.6, 32.18], [-8.8, 5.71, 31.38], [-1.1, 6.22, 30.84], [-9.41, 3.64, 30.06], [0.03, 7.5, 28.99], [-8.27, 4.97, 28.2], [-0.55, 5.47, 27.58], [-1.49, 0.96, 26.9], [0.59, 6.81, 25.76], [-3.09, 0.29, 25.09], [-0.03, 4.73, 24.37], [-3.04, 3.16, 36.48], [-3.8, 7.22, 35.24], [-1.94, 4.51, 34.61], [-4.35, 5.06, 34.11], [-2.58, 2.5, 33.2], [-3.21, 6.35, 32.18], [-1.45, 3.79, 31.38], [-3.83, 4.3, 30.84], [-2.06, 1.73, 30.06], [-2.69, 5.59, 28.97], [-0.91, 3.05, 28.19], [-3.31, 3.53, 27.64], [-3.47, 6.64, 26.84], [-2.19, 4.88, 25.7], [-4.96, 5.88, 24.86], [-2.7, 2.67, 24.83], [-5.77, 1.24, 36.48], [-6.53, 5.3, 35.24], [-4.67, 2.59, 34.61], [-7.08, 3.15, 34.11], [-5.31, 0.58, 33.2], [-5.94, 4.43, 32.18], [-4.18, 1.87, 31.38], [-6.55, 2.38, 30.84], [-3.95, 7.48, 30.06], [-5.44, 3.69, 28.96], [-3.65, 1.09, 28.2], [-6.05, 1.61, 27.69], [-6.23, 4.79, 26.74], [-4.94, 2.89, 25.84], [-7.69, 4.06, 24.67], [-5.54, 0.63, 24.94]], "largest_force_eV_per_A": 0.055}, "notes_on_the_results": {"warnings": ["Alone, the slab of B₄C has states deep in its gap, as a face that isn't fully reconstructed does. Its bare levels, the dipole and the work may therefore be far from a real surface's, and so may the line-up where the crystals hardly bond.", "TaP has few states at its Fermi level, which its faces, strain or doping can therefore move, and it's calculated without spin–orbit coupling."]}, "run_times": ["structure search with the learned potential PET-MAD and D3 (244 atoms): 1,320 s on 16 vCPUs (AMD EPYC).", "r²SCAN+rVV10 potentials and edges of a bulk crystal in our DFT code (15 atoms): 5 s on 16 vCPUs (AMD EPYC).", "HSE06 band edges of a bulk crystal in our DFT code (15 atoms): 6 s on 16 vCPUs (AMD EPYC).", "r²SCAN+rVV10 relaxation of a slab in our DFT code, 7 runs (64 to 244 atoms): 59 to 676 s each on 16 vCPUs (AMD EPYC, Intel Xeon).", "r²SCAN+rVV10 single point of a slab in our DFT code, 3 runs (244 atoms): 367 to 561 s each on 60 vCPUs (AMD EPYC, Intel Xeon).", "r²SCAN+rVV10 single point of a slab in our DFT code, 4 runs (64 to 180 atoms): 132 to 270 s each on 16 vCPUs (AMD EPYC)."]}